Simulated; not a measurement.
{"formula": "V2W3Mo4", "space_group": "P-3m1", "property": "Bader charges", "method": {"name": "r²SCAN, with Bader's analysis of the density", "program": "our DFT code", "known_error": "In our tests on over 100 crystals, our DFT code's and VASP's mean charges of an element differed by 0.01 e in the median, and by about 0.3 e at most, in perchlorates, where our DFT code's match a calculation with all the electrons."}, "notes": ["Sites are numbered by element in the order of the structure's list, and are given only where an element's atoms differ by 0.05 e or more.", "A Bader charge is not an oxidation state: in a salt it's usually smaller, and in an alloy it also counts how the atoms share the space.", "Our own script averages the atoms' charges, and gives any maximum of the density on a bond between two like atoms of a non-metal or metalloid to those atoms.", "Electrons between the atoms, as in an electride, count as an atom's unless the density has a maximum there.", "The values leave out spin–orbit coupling."], "structure": {"cell": {"a": 4.408, "c": 8.125}, "sites": [["V", "2d", "1/3", "2/3", 0.2208], ["W", "1a", 0, 0, 0], ["W", "2d", "1/3", "2/3", 0.5581], ["Mo", "2c", 0, 0, 0.3328], ["Mo", "2d", "1/3", "2/3", 0.8891]], "relaxed_in": "r²SCAN", "starting_structure": "a guess, made by putting other elements into another crystal's structure, and relaxing or resizing it with learned potentials"}, "values": {"mean_charges_e": {"V": 0.83, "W": -0.33, "Mo": -0.17}, "charges_of_unlike_sites_e": {"Mo1": -0.11, "Mo2": -0.23}, "mean_basin_volumes_Å3": {"V": 10.4, "W": 17.3, "Mo": 16.0}}, "ground_state": {"method": "r²SCAN", "program": "our DFT code", "energy_above_hull_meV_per_atom": 0, "magnetic_order": "none"}, "run_times": {"this_property": ["Our DFT code, r²SCAN single point with Bader charges (9 atoms, 726 k-points): 45 s on 4 vCPUs (AMD EPYC)."]}}